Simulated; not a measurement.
{"formula": "YSb3O9", "space_group": "Cmcm", "property": "orbital make-up of the electronic states", "method": {"name": "r²SCAN, with Löwdin's projections of the states", "program": "our DFT code", "known_error": "In our tests on 61 crystals, our DFT code and VASP agreed within 0.05 eV on a centre and 1 point on a share nine times in ten, but another choice of orbitals often changes a share by 10 to 60% of itself, and typically moves a centre by 0.1 eV, or by 0.3 for an early metal's d and 0.7 for a metal's p."}, "notes": ["Our DFT code projects the states on free atoms' orbitals, made orthogonal by Löwdin's method, and our own script averages over energy, so counts and shares are approximate.", "A shell's centre is the mean energy of the middle 80% of its filled states, over all its element's atoms, and its marks are the means around their 10% and 90% points. Its count includes its share of the bonds, so a formally empty shell has one too.", "What a shell has below the lowest energy that is counted, as in the 2s bands of N, O and F, is left out, so its count can be short.", "Energies are from the valence-band top, and states are counted down to −12 eV, or −17 for Sb 5s. A shell may have gaps between its marks, so its centre is a mean and needn't be a level. Weight in a distant band can pull a mark far out, and the centre too.", "The shares of the highest filled and the lowest empty state are means over any states that are degenerate with them. Those within 0.3 eV can differ, since a flatter band nearby can outweigh that state.", "The rest of the states lies in shells that aren't named, such as most elements' outer s, or in no orbital, as between the atoms. Most metals' empty p shells aren't projected on, so their neighbours' counts and shares take in part of that weight.", "The d shell of Y is wide enough to take in part of the neighbours' states, so its weight in the filled states can be too high.", "These states are calculated without spin–orbit coupling, which would split Sb 5p.", "The remaining notes are on the crystal's structure and ground state.", "The gap in r²SCAN is typically 20 to 30% too narrow, by our tests."], "values": {"filled_shells": {"Y 4d": {"electrons_per_atom": 1.0, "centre_eV": -2.88, "lower_mark_eV": -5.4, "upper_mark_eV": -1.4}, "Sb 5s": {"electrons_per_atom": 0.7, "centre_eV": -8.21, "lower_mark_eV": -9.5, "upper_mark_eV": -5.6}, "Sb 5p": {"electrons_per_atom": 1.1, "centre_eV": -4.78, "lower_mark_eV": -6.7, "upper_mark_eV": -2.7}, "O 2p": {"electrons_per_atom": 5.0, "centre_eV": -2.52, "lower_mark_eV": -6.1, "upper_mark_eV": -0.7}}, "shares_within_0.3_eV_of_the_valence_band_top_percent": {"O 2p": 98, "the rest": 1}, "shares_within_0.3_eV_of_the_conduction_band_bottom_percent": {"Sb 5s": 37, "O 2p": 24, "Y 4d": 4, "Sb 5p": 3, "the rest": 32}, "shares_of_the_highest_filled_state_percent": {"O 2p": 99, "the rest": 1}, "shares_of_the_lowest_empty_state_percent": {"Sb 5s": 37, "O 2p": 22, "Y 4d": 3, "Sb 5p": 2, "the rest": 35}}, "structure": {"cell": {"a": 6.545, "b": 8.787, "c": 11.465}, "sites": [["Y", "4c", 0, 0.253, 0.25], ["Sb", "4a", 0, 0, 0], ["Sb", "8f", 0, 0.3769, 0.593], ["O", "4c", 0, 0.5472, 0.25], ["O", "8f", 0, 0.1613, 0.6201], ["O", "8f", 0, 0.3932, 0.076], ["O", "16h", 0.194, 0.1161, 0.1031]], "relaxed_in": "r²SCAN", "starting_structure": "a guess, made by putting other elements into another crystal's structure, and relaxing or resizing it with learned potentials"}, "ground_state": {"method": "r²SCAN", "program": "our DFT code", "energy_above_hull_meV_per_atom": 26, "magnetic_order": "none"}, "notes_on_the_results": {"notes": ["The remaining notes are on the crystal's structure and ground state.", "The crystal lies 26 meV per atom above another structure of this formula, one built by analogy with a form of YTa₃O₉, in space group P2_1/m."]}, "run_times": {"this_property": ["Our DFT code, r²SCAN single point with density of states (26 atoms, 75 k-points, 605-point k-mesh for the density of states): 39 s on 16 vCPUs (AMD EPYC)."]}}